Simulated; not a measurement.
{"formula": "Zr5Mn4Pt", "space_group": "P4/mmm", "property": "altermagnetism and spin splitting", "method": {"name": "r²SCAN", "program": "dft", "known_error": "Its classing of a given order agreed with a second analysis for all 137 antiferromagnets in our tests, so it is as sure as the calculated order and structure."}, "notes": ["The values leave out spin–orbit coupling.", "The remaining notes are on the crystal's structure and ground state.", "r²SCAN can give a metal moments that are too large, or that the real one lacks, and can choose the wrong order.", "r²SCAN's large moments on Mn made several metals' volumes over 5% too large in our tests."], "values": {"is_altermagnet": false, "largest_spin_moment_within_a_sphere_μB": 3.6}, "structure": {"cell": {"a": 3.274, "c": 17.543}, "sites": [["Zr", "1a", 0, 0, 0], ["Zr", "2g", 0, 0, 0.2014], ["Zr", "2g", 0, 0, 0.4022], ["Mn", "2h", 0.5, 0.5, 0.0996], ["Mn", "2h", 0.5, 0.5, 0.3038], ["Pt", "1d", 0.5, 0.5, 0.5]], "relaxed_in": "r²SCAN", "starting_structure": "a guess, made by putting other elements into a known structure and scaling its cell"}, "ground_state": {"method": "r²SCAN", "program": "dft", "energy_above_hull_meV_per_atom": 138, "magnetic_order": "antiferromagnetic"}, "notes_on_the_results": {"notes": ["In the calculated order, spins are parallel out to 6.55 Å, and opposed in all of the Mn2–Mn2 pairs at 6.88 Å and in none of the Mn1–Mn2 pairs at 7.08 Å. An element's sites are numbered as they come in the structure. The real crystal's pattern can be another.", "It isn't an altermagnet, since a translation takes one spin's atoms to the other's, which makes the two spins' bands the same at every k-point. None of the orders that were searched is one."]}}